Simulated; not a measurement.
{"series": "Ordered monolayers: R = butyl; bare tetragonal SrTiO₃(001), SrO-ended; 4.95 molecules per nm²", "what_changes": "the head", "about": "These values are gathered from the members' own records, and the series may have further members that aren't given here. A pair of members is compared in the methods that have both. The methods disagree on it if two put it in opposite orders, each by more than any stated margin, and it's otherwise too close to tell if one is within that margin. Signs are counted likewise. A percentage is null where the mean size is within the margin. Agreement between methods doesn't show that they're right.", "quantities": [{"quantity": "the energy of the equation, per molecule, in eV", "methods_and_checks": ["Plane-wave PAW DFT in VASP 6.6.1, at 0 K with no vibrations. rev-vdW-DF2 relaxed the structures, and r²SCAN+rVV10, optB88-vdW and BEEF-vdW are single points on those. This slab is thin: with four more planes, one layer's change of work function grew by 0.29 eV (12%), and the energy moved by at most 0.05 eV (4%). These calculations missed our marks against measured monolayers, as their changes of work function are off by 69 to 87%, mostly too negative, and their energies are unchecked. A second, harder search of 55 random layers found a packing over 0.1 eV lower for 3 of them, by up to 0.3 eV (16%). It moved their changes of work function, which depend strongly on the packing, by about 0.14 eV (12%) on average, and by up to 1.6 eV."], "members": [{"member": "R–COOH → RCOO* + H*", "rev-vdW-DF2": -2.21, "r²SCAN+rVV10": -2.41, "optB88-vdW": -2.5, "BEEF-vdW": -2.0}, {"member": "R–NH₂ → RNH₂*", "rev-vdW-DF2": -1.0, "r²SCAN+rVV10": -1.07, "optB88-vdW": -1.2, "BEEF-vdW": -0.78}, {"member": "R–OH → RO* + H*", "rev-vdW-DF2": -1.45, "r²SCAN+rVV10": -1.56, "optB88-vdW": -1.66, "BEEF-vdW": -1.22}, {"member": "R–PO(OH)₂ → RPO₃H* + H*", "rev-vdW-DF2": -2.95, "r²SCAN+rVV10": -3.21, "optB88-vdW": -3.27, "BEEF-vdW": -2.5}, {"member": "R–SH → RS* + H*", "note": "Protons moved as it relaxed. In each cell the molecules have given 2 to the face, where by the equation they give 3. The values are of the relaxed structure.", "rev-vdW-DF2": -1.41, "r²SCAN+rVV10": -1.53, "optB88-vdW": -1.6, "BEEF-vdW": -1.2}, {"member": "R–SO₃H → RSO₃* + H*", "rev-vdW-DF2": -2.69, "r²SCAN+rVV10": -2.96, "optB88-vdW": -3.02, "BEEF-vdW": -2.39}], "agreement": {"margin": 0.1, "all methods": {"on_each_member's_sign": {"agree": 6, "disagree": 0}, "on_each_pair's_order": {"agree": 14, "disagree": 0, "too_close_to_tell": 1}}, "r²SCAN+rVV10 against rev-vdW-DF2": {"on_each_member's_sign": {"agree": 6, "disagree": 0}, "on_each_pair's_order": {"agree": 14, "disagree": 0, "too_close_to_tell": 1}, "mean_difference": -0.172, "mean_absolute_difference_as_percent_of_the_mean_size": 8.8, "mean_absolute_difference_in_changes_between_members_as_percent_of_their_mean_size": 10.7}, "optB88-vdW against rev-vdW-DF2": {"on_each_member's_sign": {"agree": 6, "disagree": 0}, "on_each_pair's_order": {"agree": 14, "disagree": 0, "too_close_to_tell": 1}, "mean_difference": -0.257, "mean_absolute_difference_as_percent_of_the_mean_size": 13.2, "mean_absolute_difference_in_changes_between_members_as_percent_of_their_mean_size": 7.9}, "BEEF-vdW against rev-vdW-DF2": {"on_each_member's_sign": {"agree": 6, "disagree": 0}, "on_each_pair's_order": {"agree": 14, "disagree": 0, "too_close_to_tell": 1}, "mean_difference": 0.27, "mean_absolute_difference_as_percent_of_the_mean_size": 13.8, "mean_absolute_difference_in_changes_between_members_as_percent_of_their_mean_size": 10.3}}}, {"quantity": "the change of work function, in eV", "methods_and_checks": ["Plane-wave PAW DFT in VASP 6.6.1, at 0 K with no vibrations. rev-vdW-DF2 relaxed the structures, and r²SCAN+rVV10, optB88-vdW and BEEF-vdW are single points on those. This slab is thin: with four more planes, one layer's change of work function grew by 0.29 eV (12%), and the energy moved by at most 0.05 eV (4%). These calculations missed our marks against measured monolayers, as their changes of work function are off by 69 to 87%, mostly too negative, and their energies are unchecked. A second, harder search of 55 random layers found a packing over 0.1 eV lower for 3 of them, by up to 0.3 eV (16%). It moved their changes of work function, which depend strongly on the packing, by about 0.14 eV (12%) on average, and by up to 1.6 eV."], "members": [{"member": "R–COOH → RCOO* + H*", "rev-vdW-DF2": 1.75, "r²SCAN+rVV10": 1.92, "optB88-vdW": 1.79, "BEEF-vdW": 1.91}, {"member": "R–NH₂ → RNH₂*", "rev-vdW-DF2": -0.31, "r²SCAN+rVV10": -0.23, "optB88-vdW": -0.31, "BEEF-vdW": -0.31}, {"member": "R–OH → RO* + H*", "rev-vdW-DF2": 1.83, "r²SCAN+rVV10": 2.06, "optB88-vdW": 1.86, "BEEF-vdW": 1.98}, {"member": "R–PO(OH)₂ → RPO₃H* + H*", "rev-vdW-DF2": 1.7, "r²SCAN+rVV10": 1.9, "optB88-vdW": 1.74, "BEEF-vdW": 1.86}, {"member": "R–SH → RS* + H*", "note": "Protons moved as it relaxed. In each cell the molecules have given 2 to the face, where by the equation they give 3. The values are of the relaxed structure.", "rev-vdW-DF2": 1.92, "r²SCAN+rVV10": 2.07, "optB88-vdW": 1.96, "BEEF-vdW": 2.05}, {"member": "R–SO₃H → RSO₃* + H*", "rev-vdW-DF2": 1.94, "r²SCAN+rVV10": 2.15, "optB88-vdW": 1.97, "BEEF-vdW": 2.11}], "agreement": {"margin": 0.3, "all methods": {"on_each_member's_sign": {"agree": 5, "disagree": 0, "too_close_to_tell": 1}, "on_each_pair's_order": {"agree": 5, "disagree": 0, "too_close_to_tell": 10}}, "r²SCAN+rVV10 against rev-vdW-DF2": {"on_each_member's_sign": {"agree": 5, "disagree": 0, "too_close_to_tell": 1}, "on_each_pair's_order": {"agree": 5, "disagree": 0, "too_close_to_tell": 10}, "mean_difference": 0.173, "mean_absolute_difference_as_percent_of_the_mean_size": 11.0, "mean_absolute_difference_in_changes_between_members_as_percent_of_their_mean_size": 8.0}, "optB88-vdW against rev-vdW-DF2": {"on_each_member's_sign": {"agree": 6, "disagree": 0}, "on_each_pair's_order": {"agree": 5, "disagree": 0, "too_close_to_tell": 10}, "mean_difference": 0.03, "mean_absolute_difference_as_percent_of_the_mean_size": 1.9, "mean_absolute_difference_in_changes_between_members_as_percent_of_their_mean_size": 2.0}, "BEEF-vdW against rev-vdW-DF2": {"on_each_member's_sign": {"agree": 6, "disagree": 0}, "on_each_pair's_order": {"agree": 5, "disagree": 0, "too_close_to_tell": 10}, "mean_difference": 0.128, "mean_absolute_difference_as_percent_of_the_mean_size": 8.1, "mean_absolute_difference_in_changes_between_members_as_percent_of_their_mean_size": 7.9}}}]}